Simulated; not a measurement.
{"reaction": "Pt(CH3)3Cp + SiH2 → Pt(SiH2CH3)(CH3)2Cp", "what": "Insertion in the gas: SiH2 inserts into the Pt–CH3 bond.", "abbreviations": {"Cp": "cyclopentadienyl, C5H5"}, "about": "One reaction of two uncharged molecules in the gas. The first is a precursor for atomic layer or chemical vapour deposition, a fragment of one or the product of its earlier exchanges, and the other a co-reactant, etchant, by-product or radical that it may meet. Such reactions run where doses overlap, and are only analogues of those on a surface. The reaction was listed by rule, so the same pair may react faster in another way, and its molecules may never have been made. Each is taken as a monomer, though some, such as BH3 and many of Al's, dimerise. Formulas show which atoms are joined, and no multiple bonds.", "method": {"program": "PySCF 2.15.1, in Gaussian basis sets with density fitting. Elements beyond Kr have scalar-relativistic core potentials, and lighter ones no relativity.", "search": "The learned potential OrbMol-v2 searched each molecule's shapes, conformers and spins. It sought the path from random guesses with the bonds half made, and by drawing the free molecules together, and followed each saddle down on both sides. Isomers of one complex are taken to interconvert freely.", "structures": "The lowest few forms of each molecule and the lowest path's saddles were relaxed in ωB97X-D3(BJ), in def2-TZVP with def2-SVP on C and H. So were that path's intermediates, and the reactants' complex and the deepest one where the potential binds them by over 34 kJ/mol, in one whole spin. That functional also gave the harmonic vibrations (by finite differences), the dipoles, the Mayer bond orders and the Hirshfeld charges, whose free atoms are spherical, spin-restricted Hartree–Fock ones.", "energies": "Single points on those structures in def2-TZVPD, with no counterpoise correction. ωB97M-V is the main method, and each molecule has the spin that is lowest in it. Open shells are unrestricted, and so is a singlet saddle, pair's complex or molecule with a partly filled d shell, where ωB97X-D3(BJ) finds that lower. Those states were tested for stability only in that functional, from which the others start. The d⁰ molecules of Cr, Ru and Os were tested too, unless a doubt says otherwise, but are taken as open shells only where all four functionals prefer that by 8 kJ/mol or more, since exact exchange favours it. Other singlet molecules are restricted and untested. r²SCAN has no exact exchange, and usually puts barriers too low. Spin–orbit coupling is left out, but for the levels of free O, OH and halogen atoms, which are from separate first-order PBE0 runs in our DFT code.", "thermal_terms": "Ideal gases at 1 bar, of rigid rotors with unscaled harmonic vibrations, each in one conformer. The entropy of modes under about 100 cm⁻¹ is damped by Grimme's formula. All the methods share these terms.", "rates": "Transition-state theory from the free reactants over each saddle, with Eckart's tunnelling. That is in series with their meeting, as hard spheres 5 Å across, and with the products' parting, by detailed balance with such a meeting (or for a single product, with its falling apart at kT/h). They're forward rates, in the limit of high pressure, with any complex in a steady state. An error of 10 kJ/mol changes one eightfold at 300 °C. The shared entropies' error can be tenfold too, and isn't in the spread."}, "known_errors": ["Against measurements on small molecules, ωB97M-V missed three of our five marks. Its reaction enthalpies are off by 7 kJ/mol on average (8%) in 27 cases with no transition metal, which passed, and by 20 (24%) in 14 with one, which missed. Its 16 rates of abstraction are off threefold on average, which passed. Its 12 other rates are off twentyfold, and their changes between like cases by 106%, which missed. The worst are its only two of transition metals: Ti(NMe2)4 with NH3 is ten million times too slow, for no known reason, and Fe(CO)4 with H2, which changes spin, 20,000 times too fast. Its 20 activation energies are off by 7 kJ/mol (42%), which missed. In that order CCSD(T), which lacks that Ti case, is off by 6%, 16%, elevenfold, eightfold and 21%. Four more cases have no calculated rate. Nearly all the rates are of silanes and germanes, and none is of Mo, W, Ru, Rh or Ir, nor of an exchange between centres, a silylation, an addition to an oxo or a transfer of O.", "In 47 random cases with a rate, most of them small, a separate search from other random starts gave one over ten times higher in 1 (2%), by 300,000 times, and over ten times lower in 2.", "DFT refines only the potential's lowest saddle for a stage, unless that fails. "], "molecules": {"Pt(CH3)3Cp": {"spin": "singlet", "reacting_bonds": ["Pt–C 2.05 Å, order 0.94"], "charges_e": ["Pt +0.49"], "dipole_D": 1.34, "symmetry_number": 1}, "SiH2": {"spin": "singlet", "dipole_D": 0.27, "symmetry_number": 2}, "Pt(SiH2CH3)(CH3)2Cp": {"spin": "singlet", "reacting_bonds": ["Pt–Si 2.29 Å, order 0.94", "Si–C 1.88 Å, order 1.10"], "charges_e": ["Pt +0.40", "Si +0.20"], "dipole_D": 1.79, "symmetry_number": 1}}, "the_parted_bond_in_the_product": "Pt–C 3.43 Å, order 0.00", "reaction_enthalpy_at_298_K_kJ_mol": {"ωB97M-V": -349.1, "PW6B95-D3(BJ)": -354.6, "PBE0-D3(BJ)": -365.3, "r²SCAN-D4": -367.6, "range": "18.5 kJ/mol, 5% of their mean size", "signs": "agree"}, "of_which_zero_point_kJ_mol": 16.8, "reaction_entropy_at_298_K_J_mol_K": -169.1, "ωB97M-V_reaction_free_energy_at_1_bar_kJ_mol": {"100 °C": -285.9, "200 °C": -268.9, "300 °C": -252.0, "400 °C": -235.3}, "paths": [{"whole_spin": "singlet", "tries": 240, "path": "The lowest found. A lower one may exist.", "stages": [{"imaginary_mode_cm-1": "208i", "enthalpy_over_the_free_reactants_at_298_K_kJ_mol": {"ωB97M-V": 8.0, "PW6B95-D3(BJ)": -15.9, "PBE0-D3(BJ)": -19.4, "r²SCAN-D4": -29.9, "range": "37.9 kJ/mol, 207% of their mean size", "signs": "differ"}, "of_which_zero_point_kJ_mol": 13.5, "entropy_at_298_K_J_mol_K": -183.2, "parting": ["Pt–C 2.09 Å, order 0.86"], "forming": ["Pt–Si 2.61 Å, order 0.49", "Si–C 2.65 Å, order 0.20"], "charge_on_the_first_reactants_atoms_e": 0.17, "structure_Å": "Pt 0.00 0.00 0.00; C -0.51 1.24 1.56; H 0.33 1.91 1.78; H -1.40 1.85 1.32; H -0.73 0.63 2.45; C 0.79 1.74 -0.76; H 1.02 1.60 -1.83; H 0.08 2.57 -0.64; H 1.71 1.97 -0.21; C -1.61 0.60 -1.20; H -1.17 0.73 -2.20; H -2.02 1.56 -0.85; H -2.44 -0.11 -1.33; C 2.06 -0.88 -0.72; H 2.69 -0.19 -1.29; C 1.09 -1.75 -1.26; H 0.89 -1.90 -2.32; C 0.55 -2.53 -0.17; H -0.23 -3.29 -0.27; C 1.10 -2.06 1.02; H 0.82 -2.38 2.02; C 1.99 -0.97 0.70; H 2.63 -0.44 1.41; Si -2.26 -1.05 0.77; H -3.28 0.06 0.96; H -3.03 -1.79 -0.32"}], "lowest_complexes_found": [{"what": "the reactants' complex", "enthalpy_over_the_free_reactants_at_298_K_kJ_mol": {"ωB97M-V": -21.4, "PW6B95-D3(BJ)": -35.5, "PBE0-D3(BJ)": -34.3, "r²SCAN-D4": -33.9, "range": "14.1 kJ/mol, 45% of their mean size", "signs": "agree"}, "entropy_at_298_K_J_mol_K": -180.5, "parting": ["Pt–C 2.07 Å, order 0.96"], "forming": ["Pt–Si 2.97 Å, order 0.24", "Si–C 3.02 Å, order 0.06"], "charge_on_the_first_reactants_atoms_e": 0.22}]}], "rates": {"°C": [100, 200, 300, 400], "log10_rate_constant_cm3_per_molecule_and_s": {"ωB97M-V": [-17.0, -16.5, -16.2, -15.9], "PW6B95-D3(BJ)": [-13.7, -13.9, -14.0, -14.0], "PBE0-D3(BJ)": [-13.2, -13.5, -13.7, -13.8], "r²SCAN-D4": [-11.7, -12.4, -12.7, -12.9], "range": [5.3, 4.1, 3.5, 3.0]}, "ωB97M-V_log10_chance_per_collision": [-7.7, -7.2, -6.9, -6.6], "ωB97M-V_limited_at_300_°C_by": "a saddle", "ωB97M-V_tunnelling_factor_at_the_highest_saddle": [1.0, 1.0, 1.0, 1.0]}, "doubts": ["A single product has to lose its energy in collisions, so at a reactor's low pressure the rate can be far lower, or the product may fall apart in another way."], "run_times": ["search over shapes, conformers and spins, with the learned potential OrbMol-v2, 2 runs (3 to 23 atoms): 13 to 211 s each on 4 vCPUs (AMD EPYC, Intel Xeon).", "ωB97X-D3(BJ) relaxations and vibrations, and single points in four functionals, in PySCF, 2 runs (23 to 26 atoms): 1,538 to 4,278 s each on 8 vCPUs (AMD EPYC).", "ωB97X-D3(BJ) relaxations and vibrations, and single points in four functionals, in PySCF (3 atoms): 13 s on 4 vCPUs (AMD EPYC).", "search over shapes, conformers and spins, with the learned potential OrbMol-v2 (26 atoms): 240 s on 16 vCPUs (AMD EPYC).", "search for a reaction's path, with the learned potential OrbMol-v2, 2 runs (26 atoms): 1,273 to 2,232 s each on 16 vCPUs (AMD EPYC, Intel Xeon).", "ωB97X-D3(BJ) saddle search and vibrations, and single points in four functionals, in PySCF (26 atoms): 2,093 s on 8 vCPUs (AMD EPYC).", "ωB97X-D3(BJ) relaxation of a complex, its vibrations, and single points in four functionals, in PySCF (26 atoms): 3,144 s on 8 vCPUs (AMD EPYC)."]}